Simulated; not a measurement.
{"property": "nucleation of a metal on a surface: a small cluster, flat against heaped", "metal": "Ta", "atoms": 2, "substrate": "monolayer MoS₂", "series": ["Ta clusters on monolayer MoS₂, by the number of atoms", "Clusters of 2 atoms on monolayer MoS₂, by the metal", "Clusters of 2 Ta atoms, by the substrate"], "slab": "It's one free-standing layer. Its cell has 48 atoms.", "method": "Plane-wave PAW DFT, with a dipole correction, a 2×2 k-mesh and 0.03 eV of Gaussian smearing, from which the energies are extrapolated to none. r²SCAN+rVV10 (cutoff 450 eV) chose the structures. PBEsol (420 eV) and rev-vdW-DF2 (420 eV) relaxed those again wherever they give a value, with no wider search. Each of these has its own lattice constant. HSE06+D3(BJ) (420 eV) gives single points on r²SCAN+rVV10's structures. In the DFT code each final energy had a search for lower electronic states with collinear spins, which doesn't try every magnetic order. There is no spin–orbit, zero-point or thermal term, and no vibrations were calculated. The free atom is in each method's lowest state, which needn't be the real atom's.", "search": "The learned potentials PET-MAD-S v1.6.0 and PET-OMat-S v1.0.0 (with D3) and a third one relaxed 350 random, grown and altered starts, and any that split or came within 4.3 Å of its periodic image was dropped. r²SCAN+rVV10 at 450 eV on a 1×1 k-mesh shifted off Γ began to relax 16 of their low structures, and went on with 9, of which 4 had the full settings. A potential also chose some of the relaxations' steps, but every structure here ends on DFT's own forces (at most 0.06 eV/Å, or 0.08 in the other relaxed methods).", "definitions": "A cluster is heaped if an atom sits on top of others, or stands over 1.2 Å above one and clearly further from the slab, so an upright one counts. Any other is called flat, and can be tilted, puckered or even three-dimensional. Either may be a saddle. One under which a bond of the slab has parted counts apart, as reacted. Reactions, alloying and defects weren't searched for. But for their difference, the energies are of the lower of flat and heaped, and a positive binding is a gain.", "known_errors": "This method missed our own marks against measurements. In r²SCAN+rVV10, dimers' binding on metals had a median error of 47% (0.09 eV; always guessing the measured median gives 34%), too strong in 6 of 14, with the right sign in 10 of 11 changes over 0.1 eV. Lone atoms' binding, nearly all on metals, had a median error of 26% (0.53 eV; always guessing the measured median gives 15%), too strong in 21 of 26, with the right sign in 48 of 62 changes over 0.1 eV. Whether the flat cluster of six is the lower gave the observed wetting in 50 of 59 pairs, and wrongly said 'wets' in 9 and 'does not wet' in 0, while guessing that metals alone are wetted gets 50. No nitride, silica or passivated face was among these. A search of twice the effort from another seed, on 25 random pairs of this sort, ended over 0.1 eV lower for 8 of 129 structures and as much higher for 1 (by at most 1.2 eV, or 11% of that one's binding against free atoms). It found 6 forms that the first hadn't, and missed 3. With a denser mesh (and a metal one layer thicker) or a wider sheet, the binding per atom of 12 clusters of four against free atoms moved by at most 0.09 eV (2%). Heaped less flat moved by at most 0.11 eV (10% of its mean size), but for one case whose new search missed the lowest heap, by 2.0 eV.", "doubts": ["Some of these results are doubtful; see the notes after them."], "changes_of_form": ["Of the heaped structures that r²SCAN+rVV10 followed, 3 reacted with the surface and 1 became flat. So the one that is given may be barely stable, or a saddle."], "structures_in_r²SCAN+rVV10": {"surface_cell_ang": [[12.69, 0.0], [6.34, 10.99]], "flat": {"shape": "a line", "raised_atoms": 0, "distances_between_neighbours_ang": [2.37], "each_atom's_nearest_in_the_slab_ang": ["S 2.30", "S 2.39, S 2.39, S 2.55"], "heights_over_the_clean_slab's_highest_atom_but_H_ang": [2.35, 1.57], "largest_move_of_a_slab_atom_but_H_ang": 0.11, "bader_charge_e": 1.27, "atoms'_Hirshfeld_moments_muB": [1.4, -0.9], "moment_of_the_cell_muB": 0.0, "highest_filled_and_lowest_empty_level_on_the_mesh_from_the_vacuum_eV": [-4.28, -3.7], "binding_within_the_cluster_lifted_off_and_frozen_eV": 3.82, "binding_of_that_frozen_cluster_to_the_slab_eV": 3.85, "distance_to_its_periodic_image_ang": 10.8, "atoms_from_its_middle_ang": ["Ta 0.97 0.56 0.39", "Ta -0.97 -0.56 -0.39"], "nearest_slab_atoms_ang": ["S 0.81 0.47 -1.90", "S -0.80 -2.40 -1.91", "S -2.48 0.51 -1.91", "Mo -0.89 -0.51 -3.48"]}, "heaped": {"shape": "a line", "raised_atoms": 1, "distances_between_neighbours_ang": [2.38], "each_atom's_nearest_in_the_slab_ang": ["S 3.90", "S 2.33, S 2.33, S 2.33"], "heights_over_the_clean_slab's_highest_atom_but_H_ang": [3.61, 1.3], "largest_move_of_a_slab_atom_but_H_ang": 0.25, "bader_charge_e": 1.1, "atoms'_Hirshfeld_moments_muB": [1.6, -0.2], "moment_of_the_cell_muB": 0.0, "highest_filled_and_lowest_empty_level_on_the_mesh_from_the_vacuum_eV": [-4.08, -3.76], "binding_within_the_cluster_lifted_off_and_frozen_eV": 3.8, "binding_of_that_frozen_cluster_to_the_slab_eV": 2.53, "distance_to_its_periodic_image_ang": 12.4, "atoms_from_its_middle_ang": ["Ta -0.25 0.14 1.15", "Ta 0.25 -0.14 -1.15"], "nearest_slab_atoms_ang": ["S 1.96 -1.13 -2.37", "S 0.24 1.89 -2.30", "S -1.51 -1.16 -2.30", "Mo -1.33 0.77 -3.89", "Mo 1.81 0.79 -3.92", "Mo 0.22 -1.96 -3.92"]}, "reacted": {"shape": "a line", "distances_between_neighbours_ang": [2.57], "each_atom's_nearest_in_the_slab_ang": ["S 2.41, S 2.47, S 2.52, Mo 2.65, Mo 2.67", "S 2.26, S 2.30, S 2.32"], "heights_over_the_clean_slab's_highest_atom_but_H_ang": [0.34, 0.95], "slab_bonds_parted": {"Mo–S": 3}, "largest_move_of_a_slab_atom_but_H_ang": 2.48, "bader_charge_e": 2.52, "atoms'_Hirshfeld_moments_muB": [0.0, 0.0], "moment_of_the_cell_muB": 0.0, "highest_filled_and_lowest_empty_level_on_the_mesh_from_the_vacuum_eV": [-5.09, -4.44], "distance_to_its_periodic_image_ang": 10.3, "atoms_from_its_middle_ang": ["Ta 0.37 1.19 -0.31", "Ta -0.37 -1.19 0.31"], "nearest_slab_atoms_ang": ["S -2.08 -2.53 -0.30", "S 1.46 -2.28 -0.59", "S -0.62 0.56 1.80", "S 1.34 3.40 -0.80", "S 2.81 0.67 -0.60", "Mo -0.20 2.55 -2.51", "Mo 1.35 -0.31 -2.29", "Mo -1.59 -0.25 -2.16", "S -1.75 3.26 -0.79", "Mo -0.25 -3.14 -2.12"]}}, "states_in_HSE06+D3(BJ)": {"flat": {"moment_of_the_cell_muB": 0.0, "highest_filled_and_lowest_empty_level_on_the_mesh_from_the_vacuum_eV": [-4.32, -3.42]}, "heaped": {"moment_of_the_cell_muB": 0.0, "highest_filled_and_lowest_empty_level_on_the_mesh_from_the_vacuum_eV": [-4.26, -3.47]}, "clean slab": {"band_edges_from_the_vacuum_on_a_3x3_mesh_through_Gamma_eV": [-6.38, -4.23]}}, "lone_adatom": {"binding_against_the_free_atom_eV": {"r²SCAN+rVV10": 3.08, "PBEsol": 3.67, "rev-vdW-DF2": 3.13, "HSE06+D3(BJ)": 3.05}, "in_r²SCAN+rVV10": {"each_atom's_nearest_in_the_slab_ang": ["S 2.22, S 2.22, S 2.23"], "heights_over_the_clean_slab's_highest_atom_but_H_ang": [1.04], "largest_move_of_a_slab_atom_but_H_ang": 0.34, "bader_charge_e": 1.39, "atoms'_Hirshfeld_moments_muB": [0.8], "moment_of_the_cell_muB": 1.0, "highest_filled_and_lowest_empty_level_on_the_mesh_from_the_vacuum_eV": [-4.86, -4.25]}}, "free_atom's_unpaired_electrons": {"r²SCAN+rVV10": 3.0, "PBEsol": 3.0, "rev-vdW-DF2": 3.0, "HSE06+D3(BJ)": 3.0}, "bulk_metal_cohesive_energy_eV": {"r²SCAN+rVV10": 8.31, "PBEsol": 8.93, "rev-vdW-DF2": 8.26}, "clean_slab_in_r²SCAN+rVV10": {"band_edges_from_the_vacuum_on_a_3x3_mesh_through_Gamma_eV": [-6.16, -4.39]}, "notes_on_the_results": {"doubts": ["With 2 Ta, a flat structure that was about 1.0 eV lower on the rough settings didn't keep that form as it was relaxed further. So the flat one that is left lies high, and the energies that would rest on it are left out.", "With 1 and 2 Ta a reacted structure lies lower in r²SCAN+rVV10, so the intact ones that the energies use are only metastable."]}, "run_times": ["relaxations with a learned potential, and not DFT, 4 runs (49 to 50 atoms): 1 to 12 s each on one shared H100.", "search for a cluster's structures on the learned potential PET-MAD-S v1.6.0, 2 runs (49 to 50 atoms): 61 to 135 s each on 8 vCPUs (AMD EPYC, Intel Xeon).", "search for a cluster's structures on the learned potential PET-OMat-S v1.0.0, 2 runs (49 to 50 atoms): 92 to 135 s each on 8 vCPUs (AMD EPYC, Intel Xeon).", "r²SCAN+rVV10 points of a first look at a cluster, in the DFT code, 9 runs (49 to 50 atoms): 85 to 343 s each on 8 vCPUs (AMD EPYC, Intel Xeon).", "r²SCAN+rVV10 points of a first look at a cluster (first steps chosen on PET-MAD-S v1.6.0, corrected to them), in the DFT code, 6 runs (49 to 50 atoms): 85 to 588 s each on 8 vCPUs (AMD EPYC, Intel Xeon).", "r²SCAN+rVV10 points of a first look at a cluster (first steps chosen on PET-OMat-S v1.0.0, corrected to them), in the DFT code, 9 runs (49 to 50 atoms): 113 to 313 s each on 8 vCPUs (AMD EPYC, Intel Xeon).", "r²SCAN+rVV10 points that relax a cluster (first steps chosen on PET-MAD-S v1.6.0, corrected to them), in the DFT code, 4 runs (49 to 50 atoms): 184 to 463 s each on 8 vCPUs (AMD EPYC, AMD EPYC 9755, Intel Xeon).", "r²SCAN+rVV10 points that relax a cluster (first steps chosen on PET-OMat-S v1.0.0, corrected to them), in the DFT code, 6 runs (49 to 50 atoms): 88 to 1,609 s each on 8 vCPUs (AMD EPYC, Intel Xeon).", "r²SCAN+rVV10 points that relax a cluster, in the DFT code, 3 runs (49 to 50 atoms): 33 to 265 s each on 8 vCPUs (AMD EPYC, AMD EPYC 9755, Intel Xeon).", "r²SCAN+rVV10 points that relax a cluster, with the search for lower states, in the DFT code, 4 runs (49 to 50 atoms): 149 to 991 s each on 16 vCPUs (AMD EPYC, AMD EPYC 9755, Intel Xeon).", "r²SCAN+rVV10 points that relax a cluster, with the search for lower states (first steps chosen on PET-MAD-S v1.6.0, corrected to them), in the DFT code, 3 runs (49 to 50 atoms): 190 to 1,187 s each on 16 vCPUs (AMD EPYC, Intel Xeon).", "PBEsol points that relax a cluster, with the search for lower states, in the DFT code (50 atoms): 359 s on 16 vCPUs (AMD EPYC 9755).", "rev-vdW-DF2 points that relax a cluster, with the search for lower states, in the DFT code (50 atoms): 254 s on 16 vCPUs (Intel Xeon).", "HSE06+D3(BJ) single point of a cluster on its slab, with the search for lower states, in the DFT code, 3 runs (49 to 50 atoms): 372 to 3,895 s each on 32 vCPUs (AMD EPYC, AMD EPYC 9755, Intel Xeon).", "r²SCAN+rVV10 single points of a cluster lifted off its slab, with the search for lower states, in the DFT code, 2 runs (2 atoms): 87 to 140 s each on 8 vCPUs (AMD EPYC 9755).", "PBEsol points that relax a cluster, with the search for lower states (first steps chosen on PET-MAD-S v1.6.0, corrected to them), in the DFT code, 2 runs (49 to 50 atoms): 128 to 189 s each on 16 vCPUs (AMD EPYC, AMD EPYC 9R45).", "rev-vdW-DF2 points that relax a cluster, with the search for lower states (first steps chosen on PET-MAD-S v1.6.0, corrected to them), in the DFT code, 2 runs (49 to 50 atoms): 119 to 225 s each on 16 vCPUs (AMD EPYC).", "r²SCAN+rVV10 scan of a sheet's lattice constant in the DFT code (3 atoms): 13 s on 8 vCPUs (AMD EPYC).", "r²SCAN+rVV10 relaxation of a clean slab (48 atoms): 125 s on 16 vCPUs (AMD EPYC).", "test of whether clusters break a slab's bonds, on the learned potential PET-MAD-S v1.6.0 (52 atoms): 107 s on 4 vCPUs (AMD EPYC).", "test of whether clusters break a slab's bonds, on the learned potential PET-OMat-S v1.0.0 (52 atoms): 134 s on 4 vCPUs (AMD EPYC).", "drawing of a cluster's random starts, 14 runs (49 to 54 atoms): 1 to 3 s each on 4 vCPUs (AMD EPYC, Intel Xeon).", "PBEsol scan of a sheet's lattice constant in the DFT code (3 atoms): 12 s on 8 vCPUs (AMD EPYC).", "PBEsol relaxation of a clean slab, 2 runs (48 atoms): 7 to 36 s each on 16 vCPUs (AMD EPYC).", "rev-vdW-DF2 scan of a sheet's lattice constant in the DFT code (3 atoms): 16 s on 8 vCPUs (AMD EPYC).", "rev-vdW-DF2 relaxation of a clean slab, 2 runs (48 atoms): 13 to 48 s each on 16 vCPUs (AMD EPYC).", "r²SCAN+rVV10 single point of a clean slab, with the search for lower states, in the DFT code (48 atoms): 108 s on 16 vCPUs (AMD EPYC).", "r²SCAN+rVV10 states of a free atom in the DFT code (1 atoms): 49 s on 8 vCPUs (AMD EPYC).", "r²SCAN+rVV10 relaxation of a bulk metal in the DFT code (1 atoms): 12 s on 8 vCPUs (AMD EPYC).", "r²SCAN+rVV10 single point of a clean slab, for its band edges, in the DFT code (48 atoms): 11 s on one H200.", "PBEsol single point of a clean slab, with the search for lower states, in the DFT code (48 atoms): 35 s on 16 vCPUs (AMD EPYC).", "PBEsol states of a free atom in the DFT code (1 atoms): 16 s on 8 vCPUs (AMD EPYC).", "PBEsol relaxation of a bulk metal in the DFT code (1 atoms): 8 s on 8 vCPUs (AMD EPYC).", "rev-vdW-DF2 single point of a clean slab, with the search for lower states, in the DFT code (48 atoms): 43 s on 16 vCPUs (AMD EPYC).", "rev-vdW-DF2 states of a free atom in the DFT code (1 atoms): 31 s on 8 vCPUs (AMD EPYC).", "rev-vdW-DF2 relaxation of a bulk metal in the DFT code (1 atoms): 11 s on 8 vCPUs (AMD EPYC).", "HSE06+D3(BJ) single point of a clean slab, with the search for lower states, in the DFT code (48 atoms): 298 s on 32 vCPUs (AMD EPYC).", "HSE06+D3(BJ) states of a free atom in the DFT code (1 atoms): 51 s on 8 vCPUs (AMD EPYC).", "HSE06+D3(BJ) single point of a clean slab, for its band edges, in the DFT code (48 atoms): 9 s on one H200."]}